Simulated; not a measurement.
{"what": "One Xe atom of 25 eV hits amorphous SiO₂ with 4.1 Si–CH₃ per nm², along the normal, as an ion from a plasma would", "aimed_at": "a point 0.1 Å from the highest Si atom", "series": "Other records change one of the energy, the projectile, the angle, the aim and the surface.", "method": "Born–Oppenheimer dynamics on r²SCAN forces from plane-wave PAW DFT in VASP, at a cutoff of 400 eV, with the PAW files O_GW_new, Si_GW, H_GW, C_GW_new and Xe_GW, the Γ point, Gaussian smearing of 0.08 eV and no dipole correction. Our script moved the atoms by velocity Verlet, with a varying time step. The slab was relaxed in r²SCAN, to forces of 0.09 eV/Å, and starts at rest, with no thermal or zero-point motion. The Xe arrives as a neutral atom with 25 eV far from the surface, and stands for an ion that has been neutralised on its way in. The atoms at the slab's back are on weak springs, with friction and a mass of at least 16 daltons, so that they take up the shock as a deep solid would. Atoms over 6.8 Å to the side of the first contact have a weaker friction, which takes up what would have spread sideways, unless the projectile has touched them or they're off their sites. Spin-polarised states are tried as atoms come loose. They're also tried every 70 steps while a bond is broken. From 518 fs on, up to 32 more trials come every four steps while a recoil of B, C, N, O, S, Se, Mo or W that has been torn from its bonds has no moment, or has come back with a high spin (when a lower one is tried), and up to 20 of them every ten steps while a bond is broken and there's no spin. A torn recoil counts as loose. If a trial's state is lower, and the atom or group that gains the moment is loose, that gets the difference back as motion, having been pulled back by too high a state. Otherwise the difference is lost. Whatever comes clear of the slab is taken out of the cell, and its energy is corrected for the rest of its way by calculating it and the slab apart. The run ends 60 fs after the last atom had 1 eV or was on its way out, or at a limit of time or steps. It goes on for up to 510 fs after the hardest collision while a halogen, or a projectile heavier than He, is driven in and most of the energy is potential, since it may then rebound. If a bond has changed, an atom other than H is over 2 Å from its place, or the slab has gained or lost an atom, it's then relaxed with its back held, which is a sudden quench.", "surface": "The slab was cut from a glass that the learned potential PET-MAD-S 1.6 quenched from the melt, and that r²SCAN+rVV10 relaxed to zero stress. Its lower part is held, and the cut bonds there are capped with H or OH. That potential chose which silanols to condense, and annealed the top, and r²SCAN+rVV10 then chose among several forms. CH₃ took the place of every silanol's OH, and one Si bears two. This is one patch of 1.5 nm² of one glass, whose sites differ from each other and from other patches'. It has strained small rings, and hollows about 5 Å deep. Its CH₃ are crowded, so taking one off can also release strain. For this impact it was repeated sideways, to 2 times the area. The cell is Si₅₈C₁₂O₁₀₈H₄₈, over 290 Å², and 11.3 Å thick. Here only 38 atoms count as its back, and the rest are free.", "known_errors": "This is one trajectory, and no yield or mean. The first collision changes smoothly with the aim and the energy, but what leaves and what damage stays can change wholly with a shift of a few tenths of an Å, as a real surface's vibrations would bring. The surface is undamaged, where one under a plasma is soon disordered. The electrons stay in their ground state, so an ion's neutralisation energy and any heating of the electrons are left out. Along the part of its path that lies no more than 1 Å outside the slab, Lindhard and Scharff's formula puts the projectile's loss to them at 0.7 eV (3% of its energy), which is only a rough guide for so slow an atom, and ignores the slab's gap, which should lessen it. The usual cells' sizes and frictions were tested with the learned potential NEP89 and a ZBL repulsion, on 780 impacts of Ar at 25 to 75 eV on 13 surfaces, against cells of about 800 to 1,500 atoms, which for the amorphous ones were wider but no deeper. The projectile's fate was the same in 97%, and the energy that it kept differed by a mean 0.4% of the impact's. Where either cell lost an atom off its top, both lost as many in about 70%. The counts of broken bonds differed by 28% of their mean. This sort of impact hasn't been checked against measurements.", "doubts": ["Some of these results are doubtful; see the notes after them."], "depths": "Depths count down from the host's top, which is the highest atom of its own elements in the slab at rest, outside any loose molecule, and are negative above that. Bonds are judged by distance.", "first_atoms_near_the_line_of_flight_in_r²SCAN": [{"atom": "H", "depth_Å": -1.7, "off_the_line_by_Å": 1.28, "bonded_to": "1 C", "its_shortest_bond_Å": 1.1, "Bader_charge_e": 0.07}, {"atom": "C", "depth_Å": -0.78, "off_the_line_by_Å": 1.4, "bonded_to": "1 Si and 3 H", "its_shortest_bond_Å": 1.09, "Bader_charge_e": -0.89}, {"atom": "H", "depth_Å": -1.06, "off_the_line_by_Å": 1.84, "bonded_to": "1 C", "its_shortest_bond_Å": 1.1, "Bader_charge_e": 0.05}, {"atom": "Si", "depth_Å": 0.43, "off_the_line_by_Å": 0.1, "bonded_to": "1 C and 3 O", "its_shortest_bond_Å": 1.63, "Bader_charge_e": 3.09}], "outcome_in_r²SCAN": "The Xe is reflected, and keeps 1.54 eV (6.1% of its energy). Nothing else leaves within 533 fs. Once relaxed, atoms of the slab that have moved by over 1 Å: 3 C, 1 O and 11 H (the deepest began 1.2 Å beneath the host's top), of which 8 took a like atom's place (7 with no change of bonds, as when a group turns). The furthest move is 4.51 Å. Bonds between its remaining atoms that are broken: none. New ones: none. That is only a rearrangement, within 0.2 eV of the untouched slab's energy.", "the_trajectory_in_r²SCAN": {"fs": 533, "steps": 356, "the_projectile's_greatest_depth_Å": -0.5, "its_closest_approaches_Å": {"C": 2.57, "H": 2.22, "O": 2.12, "Si": 2.02}, "what_came_clear": [{"what": "Xe", "through": "the top", "clear_after_fs": 473, "kinetic_energy_far_away_eV": 1.54, "degrees_from_the_normal": 31, "turned_by_degrees": 149, "cost_of_the_rest_of_its_way_when_taken_out_eV": 0.02}], "greatest_kinetic_energy_of_one_of_the_slab's_atoms_eV": {"O": {"in_the_trajectory": 2.64, "from_a_head-on_collision_of_two_free_atoms": 9.68}, "Si": {"in_the_trajectory": 3.3, "from_a_head-on_collision_of_two_free_atoms": 14.52}, "C": {"in_the_trajectory": 2.11, "from_a_head-on_collision_of_two_free_atoms": 7.68}, "H": {"in_the_trajectory": 0.33, "from_a_head-on_collision_of_two_free_atoms": 0.76}}, "where_the_energy_is_at_the_end_eV": {"the_motion_of_all_that_left": 1.54, "the_motion_of_all_that_stayed": 4.79, "potential_energy": 5.43, "taken_up_by_friction": 14.73, "lost_by_the_total's_error": -1.48}, "some_steps": {"columns": ["fs", "the projectile's depth, Å", "its kinetic energy, eV", "its nearest atom, Å", "the slab's kinetic energy, eV", "the potential energy, eV"], "rows": [[1.3, -4.8, 25.01, "H 3.35", 0.0, -0.01], [11.8, -4.16, 24.94, "H 2.79", 0.0, 0.05], [22.3, -3.53, 24.49, "H 2.35", 0.06, 0.43], [32.8, -2.9, 23.11, "H 2.33", 0.64, 1.22], [44.8, -2.23, 20.29, "H 2.38", 2.06, 2.62], [56.8, -1.61, 15.02, "Si 2.16", 3.39, 6.55], [64.3, -1.29, 9.5, "Si 2.02", 5.13, 10.35], [74.8, -0.98, 3.85, "O 2.13", 9.17, 11.97], [155.8, -0.52, 0.26, "H 2.31", 9.39, 14.92], [236.5, -0.96, 0.92, "H 2.45", 7.86, 13.27], [357.6, -2.36, 1.43, "O 3.35", 9.07, 7.2], [438.6, -3.4, 1.56, "H 3.73", 7.25, 5.97], [479.1, null, null, null, 5.89, 5.76], [519.6, null, null, null, 5.28, 5.25]]}}, "the_hardest_collision": {"about": "The step with the greatest force on the projectile, before anything had left. Its potential energy counts from the slab at rest and the projectile far away, and is a single point in each method on r²SCAN's structures.", "fs": 64.3, "depth_Å": -1.29, "nearest_atom": "Si", "distance_Å": 2.02, "r²SCAN_force_eV_per_Å": 20.2, "the_projectile's_kinetic_energy_eV": 9.5, "potential_energy_eV": {"r²SCAN": 10.35, "r²SCAN+rVV10": 10.12, "PBEsol": 9.62, "RPBE": 10.92}, "the_methods'_spread": "1.30 eV, which is 5% of the impact's energy"}, "afterwards": {"about": "The slab was relaxed in r²SCAN to forces of 0.07 eV/Å, which can leave a few tenths of an eV of strain. The lasting energy is that of this slab, and of each atom or group that was taken out, relaxed and at rest, over the untouched slab's and the free projectile's. The other methods' are single points on r²SCAN's structures.", "lasting_energy_eV (negative is downhill)": {"r²SCAN": -0.07, "r²SCAN+rVV10": -0.04, "PBEsol": -0.03, "RPBE": -0.25}, "methods_on_its_sign": "too near zero to tell", "starting_places_with_no_like_atom_within_1_Å": "2 C, 1 O and 5 H", "the_furthest_moves_of_over_1_Å": ["H from -2.51 -3.22 -1.13 to -5.09 0.28 0.09", "H from -5.13 -1.22 0.05 to -2.95 2.34 -1.37", "H from -1.03 -2.36 -1.23 to -4.56 -1.38 0.38", "H from -4.68 0.48 0.18 to -1.33 1.67 -1.49", "H from -4.06 -0.67 1.36 to -1.99 2.08 0.09", "H from -1.70 -2.71 0.37 to -3.97 -0.07 1.44", "C from -1.95 -2.43 -0.66 to -4.23 -0.34 0.41", "C from -4.31 -0.54 0.30 to -2.24 1.67 -0.89", "H from -5.33 -3.50 1.05 to -3.08 -3.23 1.00", "H from -3.61 -3.10 1.21 to -3.86 -4.63 1.77"]}, "starting_structure": {"about": "36 atoms at and beneath the first contact, relaxed in r²SCAN. All places are in Cartesian Å, with x and y from the aim, and z from the host's top. The line of flight crosses x = y = 0 at z = -0.43.", "cell": [[11.864, 12.041, 0.0], [-12.232, 12.041, 0.0], [0.0, 0.0, 25.3]], "r²SCAN_gap_on_these_k-points_eV": 6.16, "atoms": ["H -0.06 -1.28 1.70", "H -4.06 -0.67 1.36", "H -3.61 -3.10 1.21", "H 1.56 -0.99 1.06", "H -0.23 -4.85 1.04", "C 0.54 -1.29 0.78", "H 0.58 -2.31 0.40", "H -1.70 -2.71 0.37", "C -4.31 -0.54 0.30", "H -4.68 0.48 0.18", "H -5.13 -1.22 0.05", "O 0.73 1.33 0.00", "O -1.69 0.29 -0.42", "Si -0.09 -0.03 -0.43", "O 2.87 2.91 -0.53", "C -1.95 -2.43 -0.66", "H -3.12 3.70 -0.72", "H -4.33 2.42 -0.72", "Si -2.85 -0.83 -0.80", "Si 1.79 1.86 -1.09", "H -2.51 -3.22 -1.13", "H -1.03 -2.36 -1.23", "O -1.03 4.52 -1.58", "O 2.57 0.53 -1.67", "O 0.27 -0.42 -2.02", "O -0.70 -4.89 -2.05", "O 0.93 2.65 -2.21", "O -3.37 -0.74 -2.36", "Si 0.03 3.92 -2.67", "Si 1.76 -0.48 -2.69", "O 2.26 -2.04 -2.81", "Si -3.77 0.37 -3.44", "O -2.43 1.27 -3.67", "O 0.29 -3.42 -3.87", "O -0.71 3.33 -3.98", "O 1.94 0.21 -4.17"]}, "notes_on_the_results": {"doubts": ["The total energy rose by up to 1.48 eV (6% of the impact's energy)."]}, "run_times": ["r²SCAN relaxation in VASP, 2 runs (226 atoms): 3,784 to 5,189 s each on 32 vCPUs (AMD EPYC).", "single points of a free atom or molecule in VASP, in several spin states (r²SCAN) (1 atoms): 139 s on 16 vCPUs (AMD EPYC).", "a leg of a r²SCAN trajectory in VASP, 8 runs (227 atoms): 1,685 to 7,426 s each on 32 vCPUs (AMD EPYC, Intel Xeon).", "single points in VASP (r²SCAN, r²SCAN+rVV10, PBEsol, RPBE), 3 runs (226 to 227 atoms): 1,033 to 1,070 s each on 32 vCPUs (AMD EPYC).", "single points of a free atom or molecule in VASP, in several spin states (r²SCAN, r²SCAN+rVV10, PBEsol, RPBE) (1 atoms): 111 s on 16 vCPUs (AMD EPYC).", "r²SCAN relaxation in VASP, after an impact (226 atoms): 6,381 s on 32 vCPUs (AMD EPYC).", "r²SCAN single point in VASP, with Bader's charges by critic2 (226 atoms): 591 s on 32 vCPUs (Intel Xeon)."]}